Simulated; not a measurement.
{"formula": "Sc5AlSb2", "space_group": "I4/mcm", "property": "plasma frequency and Fermi velocity", "method": {"name": "r²SCAN", "program": "The DFT code and BoltzTraP2 26.3.1", "known_error": "In our tests on 28 metals, its plasma frequencies missed the measured ones by 13% in the median and were mostly too high, most of all in the magnets Fe and FeSn, at 1.7 and 2.6 times the measured."}, "notes": ["BoltzTraP2 interpolated the bands from 430 irreducible k-points. The sums over the Fermi surface are at 300 K, without spin–orbit coupling. The plasma frequency is Drude's, unscreened. All electrons are taken to have one mean free path λ, which isn't calculated. Correlations that make electrons heavier are left out.", "These are the figures of the magnetic order that is given, and can change much with that order.", "The remaining notes are on the crystal's structure and ground state.", "r²SCAN can give a metal moments that are too large, or that the real one lacks, and can choose the wrong order."], "values": {"plasma_frequency_eV": 2.1, "rms_fermi_velocity_1e5_m_per_s": 2.43, "resistivity_times_mean_free_path_1e-16_ohm_m2": 29.5, "lowest_plasma_frequency_eV": 1.49, "highest_plasma_frequency_eV": 2.96, "resistivity_times_mean_free_path_along_best_axis_1e-16_ohm_m2": 15.7, "resistivity_times_mean_free_path_along_worst_axis_1e-16_ohm_m2": 52.4, "spin_polarisation_of_current_percent": 7}, "structure": {"cell": {"a": 11.205, "c": 5.677}, "sites": [["Sc", "4b", 0, 0.5, 0.25], ["Sc", "16k", 0.0781, 0.2148, 0], ["Al", "4a", 0, 0, 0.25], ["Sb", "8h", 0.161, 0.661, 0]], "relaxed_in": "r²SCAN", "starting_structure": "a guess, made by putting other elements into another crystal's structure, and relaxing or resizing it with learned potentials"}, "ground_state": {"method": "r²SCAN", "program": "dft", "energy_above_hull_meV_per_atom": 0, "magnetic_order": "ferromagnetic"}, "notes_on_the_results": {"notes": ["The plasma frequency is 1.49 eV in the ab plane and 2.96 along c, with a root mean square of 2.10.", "The resistivity times λ is 52.4 × 10⁻¹⁶ Ω m² in the ab plane and 15.7 along c, with a harmonic mean of 29.5.", "The mean plasma frequency is 1.53 eV for the majority spin and 1.43 eV for the minority spin, which add in squares. In these sums the two spins have 0.35 and 0.29 states per eV and atom, with root-mean-square velocities of 2.39 and 2.47 × 10⁵ m/s. With one relaxation time, the current's spin polarisation is 7%, in favour of the majority spin."]}, "run_times": {"this_property": ["r²SCAN single point with band energies, 7 runs (16 atoms, 320 k-points, spin-polarised): from 26 s (bands at 195 k-points) to 2.4 min (bands at 320 k-points) on 16 vCPUs, summing to 9.1 min.", "BoltzTraP2, band interpolation and Boltzmann transport, 4 runs (16 atoms): from 3 s (15 bands, 36 irreducible k-points) to 8 s (17 bands, 430 irreducible k-points) on 4 vCPUs (AMD EPYC), summing to 23 s.", "Together these used 2.5 vCPU-hours."]}}